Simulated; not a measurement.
{"reaction": "MoO2Cl2 + H → MoO2Cl + HCl", "what": "Abstraction in the gas: H takes Cl from Mo.", "about": "One reaction of two uncharged molecules in the gas. The first is a precursor for atomic layer or chemical vapour deposition, a fragment of one or the product of its earlier exchanges, and the other a co-reactant, etchant, by-product or radical that it may meet. Such reactions run where doses overlap, and are only analogues of those on a surface. The reaction was listed by rule, so the same pair may react faster in another way, and its molecules may never have been made. Each is taken as a monomer, though some, such as BH3 and many of Al's, dimerise. Formulas show which atoms are joined, and no multiple bonds.", "method": {"program": "PySCF 2.15.1, in Gaussian basis sets with density fitting. Elements beyond Kr have scalar-relativistic core potentials, and lighter ones no relativity.", "search": "The learned potential OrbMol-v2 searched each molecule's shapes, conformers and spins. It sought the path from random guesses with the bonds half made, and by drawing the free molecules together, and followed each saddle down on both sides. Isomers of one complex are taken to interconvert freely.", "structures": "The lowest few forms of each molecule and the lowest path's saddles were relaxed in ωB97X-D3(BJ), in def2-TZVP with def2-SVP on C and H. So were that path's intermediates, and the reactants' complex and the deepest one where the potential binds them by over 34 kJ/mol, in one whole spin. That functional also gave the harmonic vibrations (by finite differences), the dipoles, the Mayer bond orders and the Hirshfeld charges, whose free atoms are spherical, spin-restricted Hartree–Fock ones.", "energies": "Single points on those structures in def2-TZVPD, with no counterpoise correction. ωB97M-V is the main method, and each molecule has the spin that is lowest in it. Open shells are unrestricted, and so is a singlet saddle, pair's complex or molecule with a partly filled d shell, where ωB97X-D3(BJ) finds that lower. Those states were tested for stability only in that functional, from which the others start. The d⁰ molecules of Cr, Ru and Os were tested too, unless a doubt says otherwise, but are taken as open shells only where all four functionals prefer that by 8 kJ/mol or more, since exact exchange favours it. Other singlet molecules are restricted and untested. r²SCAN has no exact exchange, and usually puts barriers too low. Spin–orbit coupling is left out, but for the levels of free O, OH and halogen atoms, which are from separate first-order PBE0 runs in our DFT code.", "CCSD(T)": "On restricted Hartree–Fock orbitals with a frozen core, in def2-TZVPP, plus MP2's change on going to def2-QZVPP. It isn't extrapolated to a complete basis. Transition metals' outer s and p shells, and the d shells of Ga to Br and In to I, are correlated in these valence bases with no counterpoise correction, which overbinds their saddles and complexes (by up to 26 kJ/mol, or 39%, in a few tests in MP2).", "thermal_terms": "Ideal gases at 1 bar, of rigid rotors with unscaled harmonic vibrations, each in one conformer. The entropy of modes under about 100 cm⁻¹ is damped by Grimme's formula. All the methods share these terms.", "rates": "Transition-state theory from the free reactants over each saddle, with Eckart's tunnelling. That is in series with their meeting, as hard spheres 5 Å across, and with the products' parting, by detailed balance with such a meeting (or for a single product, with its falling apart at kT/h). They're forward rates, in the limit of high pressure, with any complex in a steady state. An error of 10 kJ/mol changes one eightfold at 300 °C. The shared entropies' error can be tenfold too, and isn't in the spread."}, "known_errors": ["Against measurements on small molecules, ωB97M-V missed three of our five marks. Its reaction enthalpies are off by 7 kJ/mol on average (8%) in 27 cases with no transition metal, which passed, and by 20 (24%) in 14 with one, which missed. Its 16 rates of abstraction are off threefold on average, which passed. Its 12 other rates are off twentyfold, and their changes between like cases by 106%, which missed. The worst are its only two of transition metals: Ti(NMe2)4 with NH3 is ten million times too slow, for no known reason, and Fe(CO)4 with H2, which changes spin, 20,000 times too fast. Its 20 activation energies are off by 7 kJ/mol (42%), which missed. In that order CCSD(T), which lacks that Ti case, is off by 6%, 16%, elevenfold, eightfold and 21%. Four more cases have no calculated rate. Nearly all the rates are of silanes and germanes, and none is of Mo, W, Ru, Rh or Ir, nor of an exchange between centres, a silylation, an addition to an oxo or a transfer of O.", "In 47 random cases with a rate, most of them small, a separate search from other random starts gave one over ten times higher in 1 (2%), by 300,000 times, and over ten times lower in 2.", "DFT refines only the potential's lowest saddle for a stage, unless that fails. "], "molecules": {"MoO2Cl2": {"spin": "singlet", "reacting_bonds": ["Mo–Cl 2.24 Å, order 1.00"], "charges_e": ["Mo +0.89"], "dipole_D": 1.02, "symmetry_number": 2}, "H": {"spin": "doublet", "dipole_D": 0.0, "symmetry_number": 1}, "MoO2Cl": {"spin": "doublet", "charges_e": ["Mo +0.86"], "dipole_D": 2.02, "symmetry_number": 1}, "HCl": {"spin": "singlet", "reacting_bonds": ["H–Cl 1.28 Å, order 0.99"], "dipole_D": 1.26, "symmetry_number": 1}}, "reaction_enthalpy_at_298_K_kJ_mol": {"ωB97M-V": -31.5, "PW6B95-D3(BJ)": -19.0, "PBE0-D3(BJ)": -11.1, "r²SCAN-D4": 2.4, "CCSD(T)": -22.6, "range": "33.9 kJ/mol, 196% of their mean size", "signs": "differ"}, "of_which_zero_point_kJ_mol": 11.6, "reaction_entropy_at_298_K_J_mol_K": 55.9, "ωB97M-V_reaction_free_energy_at_1_bar_kJ_mol": {"100 °C": -52.3, "200 °C": -57.5, "300 °C": -62.3, "400 °C": -66.9}, "paths": [{"whole_spin": "doublet", "tries": 264, "path": "The lowest found. A lower one may exist.", "stages": [{"saddle_between": "the reactants' complex and the products' complex, by descents in DFT", "imaginary_mode_cm-1": "348i", "enthalpy_over_the_free_reactants_at_298_K_kJ_mol": {"ωB97M-V": 14.2, "PW6B95-D3(BJ)": 4.5, "PBE0-D3(BJ)": 5.3, "r²SCAN-D4": -6.6, "CCSD(T)": 9.9, "range": "20.8 kJ/mol, 257% of their mean size", "signs": "differ"}, "of_which_zero_point_kJ_mol": 5.6, "entropy_at_298_K_J_mol_K": -95.8, "parting": ["Mo–Cl 2.29 Å, order 0.94"], "forming": ["H–Cl 2.32 Å, order 0.09"], "other_bonds_between_the_two": ["Mo–H 2.10 Å, order 0.32"], "charge_on_the_first_reactants_atoms_e": -0.08, "spin_on_them": 0.42, "structure_Å": "Mo 0.00 0.00 0.00; Cl -1.04 1.46 1.43; Cl -1.67 -0.47 -1.44; O 1.26 0.62 -0.89; O 0.50 -1.44 0.67; H 1.17 0.76 1.57"}], "lowest_complexes_found": [{"what": "the products' complex", "enthalpy_over_the_free_reactants_at_298_K_kJ_mol": {"ωB97M-V": -78.3, "PW6B95-D3(BJ)": -63.3, "PBE0-D3(BJ)": -58.1, "r²SCAN-D4": -40.1, "range": "38.2 kJ/mol, 64% of their mean size", "signs": "agree"}, "entropy_at_298_K_J_mol_K": -77.9, "parting": ["Mo–Cl 2.53 Å, order 0.44"], "forming": ["H–Cl 1.30 Å, order 0.89"], "charge_on_the_first_reactants_atoms_e": -0.16, "spin_on_them": 0.98}]}], "rates": {"°C": [100, 200, 300, 400], "log10_rate_constant_cm3_per_molecule_and_s": {"ωB97M-V": [-13.4, -12.8, -12.4, -12.1], "PW6B95-D3(BJ)": [-12.0, -11.7, -11.5, -11.3], "PBE0-D3(BJ)": [-12.1, -11.8, -11.6, -11.4], "r²SCAN-D4": [-10.5, -10.5, -10.5, -10.5], "CCSD(T)": [-12.8, -12.3, -12.0, -11.7], "range": [2.9, 2.3, 1.9, 1.6]}, "ωB97M-V_log10_chance_per_collision": [-4.7, -4.2, -3.8, -3.5], "ωB97M-V_limited_at_300_°C_by": "a saddle", "ωB97M-V_tunnelling_factor_at_the_highest_saddle": [1.1, 1.1, 1.0, 1.0]}, "doubts": ["Some of these results are doubtful; see the notes after them."], "notes_on_the_results": {"doubts": ["DFT didn't confirm the potential's lowest saddle for a stage of the doublet path, so the one given is from its next, which was up to 39 kJ/mol higher."]}, "run_times": ["search over shapes, conformers and spins, with the learned potential OrbMol-v2, 3 runs (2 to 5 atoms): 10 to 24 s each on 4 vCPUs (AMD EPYC).", "ωB97X-D3(BJ) relaxations and vibrations, and single points in four functionals, in PySCF (5 atoms): 182 s on 8 vCPUs (Intel Xeon).", "ωB97X-D3(BJ) relaxations and vibrations, and single points in four functionals, in PySCF, 2 runs (1 to 2 atoms): 3 to 8 s each on 4 vCPUs (AMD EPYC).", "ωB97X-D3(BJ) relaxations and vibrations, and single points in four functionals, in PySCF (4 atoms): 399 s on 16 vCPUs (AMD EPYC).", "search for a reaction's path, with the learned potential OrbMol-v2, 2 runs (6 atoms): 108 to 282 s each on 16 vCPUs (AMD EPYC).", "ωB97X-D3(BJ) saddle search and vibrations, and single points in four functionals, in PySCF (6 atoms): 1,666 s on 8 vCPUs (AMD EPYC).", "ωB97X-D3(BJ) relaxation of a complex, its vibrations, and single points in four functionals, in PySCF, 2 runs (6 atoms): 572 to 699 s each on 8 vCPUs (Intel Xeon).", "CCSD(T) in a triple-zeta basis, and MP2 in that and a quadruple-zeta one, in PySCF (6 atoms): 792 s on 16 vCPUs (AMD EPYC).", "CCSD(T) in a triple-zeta basis, and MP2 in that and a quadruple-zeta one, in PySCF, 2 runs (4 to 5 atoms): 304 to 399 s each on 8 vCPUs (AMD EPYC, Intel Xeon).", "CCSD(T) in a triple-zeta basis, and MP2 in that and a quadruple-zeta one, in PySCF, 2 runs (1 to 2 atoms): 2 to 4 s each on 4 vCPUs (AMD EPYC)."]}